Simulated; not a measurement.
{"formula": "FrAuNpTe3", "space_group": "Cmcm", "property": "orbital make-up of the electronic states", "method": {"name": "r²SCAN+rVV10, with Löwdin's projections of the states", "program": "our DFT code", "known_error": "In our tests on 61 crystals, our DFT code and VASP agreed within 0.05 eV on a centre and 1 point on a share nine times in ten, but another choice of orbitals often changes a share by 10 to 60% of itself, and typically moves a centre by 0.1 eV, or by 0.3 for an early metal's d and 0.7 for a metal's p."}, "notes": ["Our DFT code projects the states on free atoms' orbitals, made orthogonal by Löwdin's method, and our own script averages over energy, so counts and shares are approximate.", "A shell's centre is the mean energy of the middle 80% of its filled states, over all its element's atoms, and its marks are the means around their 10% and 90% points. Its count includes its share of the bonds, so a formally empty shell has one too.", "Energies are from the valence-band top, and states are counted down to −12 eV, or −17 for Np 6d, Te 5s and Te 5p. A shell may have gaps between its marks, so its centre is a mean and needn't be a level. Weight in a distant band can pull a mark far out, and the centre too.", "In reality the 5f states of Np are much changed by spin–orbit coupling and by correlation, which are left out, so their figures are only a rough guide.", "The shares of the highest filled and the lowest empty state are means over any states that are degenerate with them. Those within 0.3 eV can differ, since a flatter band nearby can outweigh that state.", "The rest of the states lies in shells that aren't named, such as most elements' outer s, or in no orbital, as between the atoms. Most metals' empty p shells aren't projected on, so their neighbours' counts and shares take in part of that weight.", "The d shell of Np is wide enough to take in part of the neighbours' states, so its weight in the filled states can be too high.", "These states are calculated without spin–orbit coupling, which would split Au 5d and Te 5p.", "The remaining notes are on the crystal's structure and ground state.", "Nearly all the compounds of Fr from which the hull is built are copies of like elements' compounds, so a missing competing phase is likelier than usual.", "A partly filled 5f shell has several states in r²SCAN, and a calculation can end in one that is up to 0.1 eV per atom above the lowest, with another gap and another ranking of the magnetic orders.", "The ground state's moments on neptunium are the spins alone, without the orbital moments that spin–orbit coupling brings. The real moments on neptunium, and their order, may be quite different, or they may vanish.", "With moments on an open 5f shell, the gap in r²SCAN+rVV10 was typically one to two thirds of HSE06's in our tests, both without spin–orbit coupling, which may narrow them.", "r²SCAN+rVV10 can choose the wrong magnetic order, or give one to a crystal that really has none."], "caution": "The crystal's structure or ground state is in some doubt; see the notes after the results.", "values": {"filled_shells": {"Au 5d": {"electrons_per_atom": 9.7, "centre_eV": -3.87, "lower_mark_eV": -4.6, "upper_mark_eV": -1.6}, "Np 6d": {"electrons_per_atom": 2.4, "centre_eV": null, "lower_mark_eV": null, "upper_mark_eV": -1.0}, "Np 5f": {"electrons_per_atom": 4.1, "centre_eV": -0.98, "lower_mark_eV": -1.6, "upper_mark_eV": -0.4}, "Te 5s": {"electrons_per_atom": 1.7, "centre_eV": -10.68, "lower_mark_eV": -11.2, "upper_mark_eV": -8.0}, "Te 5p": {"electrons_per_atom": 4.5, "centre_eV": -2.05, "lower_mark_eV": -4.4, "upper_mark_eV": -0.5}}, "shares_within_0.3_eV_of_the_valence_band_top_percent": {"Te 5p": 57, "Np 5f": 23, "Au 5d": 13, "Np 6d": 3, "the rest": 3}, "shares_within_0.3_eV_of_the_conduction_band_bottom_percent": {"Np 5f": 74, "Te 5p": 17, "Np 6d": 3, "Au 5d": 2, "Te 5s": 1, "the rest": 3}, "shares_of_the_highest_filled_state_percent": {"Te 5p": 45, "Np 5f": 41, "Au 5d": 12, "the rest": 2}, "shares_of_the_lowest_empty_state_percent": {"Np 5f": 83, "Te 5p": 10, "Np 6d": 2, "Au 5d": 1, "Te 5s": 1, "the rest": 4}}, "structure": {"cell": {"a": 4.414, "b": 17.074, "c": 11.415}, "sites": [["Fr", "4c", 0, 0.251, 0.25], ["Au", "4c", 0, 0.5379, 0.25], ["Np", "4a", 0, 0, 0], ["Te", "4c", 0, 0.938, 0.25], ["Te", "8f", 0, 0.3776, 0.5462]], "relaxed_in": "r²SCAN+rVV10", "starting_structure": "a guess, made by putting other elements into another crystal's structure, with its cell estimated from like compounds, by learned potentials and a fit to DFT's volumes"}, "ground_state": {"method": "r²SCAN+rVV10", "program": "our DFT code", "energy_above_hull_meV_per_atom": 0, "magnetic_order": "antiferromagnetic"}, "notes_on_the_results": {"notes": ["Part of Np 6d lies far down, among the s bands, which pull its lower mark down to −10.4 eV, and can pull its centre too, which comes out at −3.19 eV, so neither is given as a value.", "The remaining notes are on the crystal's structure and ground state.", "The ground state's band edges weren't searched for again with spin–orbit coupling, so its gap with that may be too wide."]}, "run_times": {"this_property": ["Our DFT code, r²SCAN+rVV10 single point with density of states (24 atoms, 48 k-points, 245-point k-mesh for the density of states, spin-polarised): 9.6 min on 16 vCPUs (Intel Xeon)."]}}